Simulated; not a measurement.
{"formula": "Nb15MoO41", "space_group": "C2", "property": "Bader charges", "method": {"name": "r²SCAN, with Bader's analysis of the density", "program": "our DFT code", "known_error": "In our tests on over 100 crystals, our DFT code's and VASP's mean charges of an element differed by 0.01 e in the median, and by about 0.3 e at most, in perchlorates, where our DFT code's match a calculation with all the electrons."}, "notes": ["Sites are numbered by element in the order of the structure's list, and are given only where an element's atoms differ by 0.05 e or more.", "A Bader charge is not an oxidation state: in a salt it's usually smaller, and in an alloy it also counts how the atoms share the space.", "Our own script averages the atoms' charges, and gives any maximum of the density on a bond between two like atoms of a non-metal or metalloid to those atoms.", "Electrons between the atoms, as in an electride, count as an atom's unless the density has a maximum there.", "The remaining notes are on the crystal's structure and ground state.", "Without a U, r²SCAN can turn an insulating oxide or halide with moments into a metal.", "r²SCAN can give a metal moments that are too large, or that the real one lacks, and can choose the wrong order."], "caution": "The crystal's structure or ground state is in some doubt; see the notes after the results.", "values": {"mean_charges_e": {"Nb": 2.91, "Mo": 2.77, "O": -1.13}, "charges_of_unlike_sites_e": {"Nb1": 2.98, "Nb2": 2.9, "Nb3": 2.88, "Nb4": 2.96, "Nb5": 2.91, "Nb6": 2.88, "Nb7": 2.9, "Nb8": 2.9, "O1": -1.06, "O2": -1.22, "O3": -1.04, "O4": -1.08, "O5": -1.11, "O6": -1.12, "O7": -1.05, "O8": -1.11, "O9": -1.12, "O10": -1.23, "O11": -1.09, "O12": -1.24, "O13": -1.2, "O14": -1.13, "O15": -1.1, "O16": -1.1, "O17": -1.11, "O18": -1.13, "O19": -1.09, "O20": -1.22, "O21": -1.2}, "mean_basin_volumes_Å3": {"Nb": 9.3, "Mo": 10.4, "O": 15.2}}, "structure": {"cell": {"a": 22.409, "b": 3.837, "c": 20.352, "beta": 114.57}, "sites": [["Nb", "2a", 0, 0, 0], ["Nb", "4c", 0.0029, 0.9735, 0.269], ["Nb", "4c", 0.0992, 0.4772, 0.686], ["Nb", "4c", 0.1341, 0.9367, 0.1941], ["Nb", "4c", 0.1309, 0.9723, 0.9248], ["Nb", "4c", 0.1391, 0.9635, 0.4635], ["Nb", "4c", 0.2295, 0.468, 0.61], ["Nb", "4c", 0.2351, 0.4717, 0.8807], ["Mo", "2b", 0, 0.2198, 0.5], ["O", "2a", 0, 0.4807, 0], ["O", "4c", 0.0131, 0.4728, 0.7175], ["O", "4c", 0.0196, 0.4713, 0.5787], ["O", "4c", 0.0676, 0.966, 0.0992], ["O", "4c", 0.0686, 0.9689, 0.2388], ["O", "4c", 0.0682, 0.972, 0.8244], ["O", "4c", 0.0701, 0.9709, 0.5119], ["O", "4c", 0.0697, 0.9757, 0.9619], ["O", "4c", 0.0702, 0.9695, 0.3754], ["O", "4c", 0.0744, 0.9736, 0.6856], ["O", "4c", 0.1384, 0.4605, 0.2018], ["O", "4c", 0.1505, 0.4683, 0.4927], ["O", "4c", 0.1507, 0.4721, 0.9172], ["O", "4c", 0.1554, 0.4719, 0.6412], ["O", "4c", 0.1584, 0.4724, 0.78], ["O", "4c", 0.2056, 0.9718, 0.0218], ["O", "4c", 0.2055, 0.9678, 0.159], ["O", "4c", 0.2077, 0.9704, 0.4349], ["O", "4c", 0.2084, 0.9659, 0.2994], ["O", "4c", 0.2107, 0.9688, 0.583], ["O", "4c", 0.2128, 0.9718, 0.8849]], "relaxed_in": "r²SCAN", "starting_structure": "a guess, made by putting other elements into another crystal's structure, and relaxing or resizing it with learned potentials"}, "ground_state": {"method": "r²SCAN", "program": "our DFT code", "energy_above_hull_meV_per_atom": 23, "magnetic_order": "ferromagnetic", "kind_of_order_is_decided_in_this_method": false}, "notes_on_the_results": {"notes": ["The basins leave out 3% of the cell, where the density is under 0.001 electrons per bohr³.", "The remaining notes are on the crystal's structure and ground state.", "The magnetic order is undecided, since a rougher run with opposed spins, which are slight within the atomic spheres, ended near or below parallel spins and wasn't followed up.", "The ground state's Fermi level lies about 0.3 eV below a gap of about 2.1 eV, with 1 hole between them for every 57 atoms. A functional without exact exchange, or a high symmetry, can spread out a carrier that the real crystal traps."]}, "run_times": {"this_property": ["Our DFT code, r²SCAN single point with Bader charges (57 atoms, 216 k-points, spin-polarised): 22 min on 16 vCPUs (AMD EPYC)."]}}